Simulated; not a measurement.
{"formula": "RhVSe4", "space_group": "Cm", "property": "orbital make-up of the electronic states", "method": {"name": "r²SCAN+rVV10, with Löwdin's projections of the states", "program": "our DFT code", "known_error": "In our tests on 61 crystals, our DFT code and VASP agreed within 0.05 eV on a centre and 1 point on a share nine times in ten, but another choice of orbitals often changes a share by 10 to 60% of itself, and typically moves a centre by 0.1 eV, or by 0.3 for an early metal's d and 0.7 for a metal's p."}, "notes": ["Our DFT code projects the states on free atoms' orbitals, made orthogonal by Löwdin's method, and our own script averages over energy, so counts and shares are approximate.", "A shell's centre is the mean energy of the middle 80% of its filled states, over all its element's atoms, and its marks are the means around their 10% and 90% points. Its count includes its share of the bonds, so a formally empty shell has one too.", "Energies are from the Fermi level, and states are counted down to −12 eV, or −17 for V 3d and Se 4p. A shell may have gaps between its marks, so its centre is a mean and needn't be a level. Weight in a distant band can pull a mark far out, and the centre too.", "Densities of states are of both spins, and are converged to about 5%, except beside narrow peaks and in dips. Those at the Fermi level are averaged over about 0.1 eV, so beside a steep edge they take in its tail.", "The rest of the states lies in shells that aren't named, such as most elements' outer s, or in no orbital, as between the atoms. Most metals' empty p shells aren't projected on, so their neighbours' counts and shares take in part of that weight.", "These states are calculated without spin–orbit coupling, which would split Se 4p."], "structure": {"cell": {"a": 12.938, "b": 3.475, "c": 5.854, "beta": 112.71}, "sites": [["Rh", "2a", 0, 0, 0], ["V", "2a", 0.4925, 0, 0.5877], ["Se", "2a", 0.1032, 0, 0.4592], ["Se", "2a", 0.3919, 0, 0.1074], ["Se", "2a", 0.6364, 0, 0.9773], ["Se", "2a", 0.8568, 0, 0.5732]], "relaxed_in": "r²SCAN+rVV10", "starting_structure": "a guess, made by putting other elements into another crystal's structure, and relaxing or resizing it with learned potentials"}, "values": {"filled_shells": {"Rh 4d": {"electrons_per_atom": 7.9, "centre_eV": -3.36, "lower_mark_eV": -5.5, "upper_mark_eV": -1.3}, "V 3d": {"electrons_per_atom": 3.8, "centre_eV": -2.65, "lower_mark_eV": -6.2, "upper_mark_eV": -0.8}, "Se 4p": {"electrons_per_atom": 4.3, "centre_eV": -3.51, "lower_mark_eV": -5.7, "upper_mark_eV": -1.2}}, "states_at_the_fermi_level_per_eV_per_atom": 0.13, "mean_states_per_eV_per_atom_in_ranges_from_the_fermi_level": {"−1.5 to 0 eV": 0.52, "−0.3 to 0 eV": 0.11, "0 to 0.3 eV": 0.37, "0 to 1.5 eV": 0.81}, "shares_at_the_fermi_level_percent": {"V 3d": 54, "Se 4p": 39, "Rh 4d": 4, "the rest": 4}, "states_at_the_fermi_level_per_eV_per_atom_of_its_element": {"Rh 4d": 0.028, "V 3d": 0.41, "Se 4p": 0.076}}, "ground_state": {"method": "r²SCAN+rVV10", "program": "our DFT code", "energy_above_hull_meV_per_atom": 23, "magnetic_order": "none"}, "notes_on_the_results": {"notes": ["Within 1.5 eV of the Fermi level the density of states, per eV and atom and averaged over about 0.1 eV, is highest (1.45) at +1.25 eV. Within 1.5 eV of the Fermi level it is lowest (0.10) at −0.10 eV."]}, "run_times": {"this_property": ["Our DFT code, r²SCAN+rVV10 single point with density of states (6 atoms, 847 k-points, 4,800-point k-mesh for the density of states): 89 s on 16 vCPUs (AMD EPYC)."]}}